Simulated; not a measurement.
{"material": "Fd-3m Bi₂Ir₂O₇(100) on P4/nmm CaHCl(001)", "family": "metals on semiconductors and insulators", "design": {"substrate": "CaHCl", "film": "Bi2Ir2O7", "fit": 1}, "method": "One abrupt interface between two stoichiometric slabs in vacuum, at 0 K, with the film strained to the substrate. Indices are on the axes of each space group's standard setting. Each crystal was relaxed beforehand in r²SCAN+rVV10 in VASP. The learned potential PET-MAD ranked its faces and endings, and with D3 chose the arrangement, and but for magnetic metals and some other magnets set the film's thinning and inner displacements and each slab's far face, which DFT holds as they are. r²SCAN+rVV10 in our DFT code (PAW, 480 eV, dipole correction) relaxed up to 6 Å on each side of the interface, and the same atoms of each slab alone, for up to three pairs of endings. The values are those of the pair with the highest work of separation less the cost of its two cuts, which is the potential's less what the bare slabs gain in DFT. Band edges are those of the unstrained bulk crystals in HSE06, plus any spin–orbit shift from r²SCAN in VASP, lined up by the atoms' potentials in each slab's middle, and followed to the interface along any field there.", "check_against_measurements": {"summary": "The barriers were compared with published measurements on 249 pairs, whatever face was measured and with a pair's two barriers related by its measured gap, and were 0.45 eV off for electrons and 0.53 for holes (root mean square), with the largest misses on wide gaps. Their differences between two substrates under one metal beat predicting none, though for electrons only narrowly without the gaps of over 5 eV, but those between two metals on one substrate didn't: they were 0.44 eV off against 0.38, though 70% of those measured at 0.2 eV or more had the right sign. The works were compared with those of 62 pairs, mostly from liquid drops on ceramics or glass and then raised by 28% (the median by which the solid metals' calculated surface energies exceed their liquids' measured surface tensions), and were 0.76 J/m² too high on average, most of all on nitrides, SiC and diamond, and their differences were worse than predicting none (1.04 against 0.54 J/m²). The dipole is unchecked. Where two metals' barriers were calculated to differ by 0.65 eV or more, the measured difference was typically a third of that, so a ranking of metals is the calculation's, and may not hold in real contacts. The 25 electron barriers that were calculated at 0.6 eV or less, with 1.5 eV or more for holes, were 0.5 eV too low on average. About a fifth of the library was added after this comparison: most of its magnets, ordered alloys and semimetals, every crystal of over 24 atoms, and those with Pr, Nd or a noble gas. Eleven electron barriers with those metals, seven of them Cr's, were then 0.77 eV off, or 0.43 without Cr on BN, which was 2.2 eV too low. Three more were stopped unfinished.", "properties": {"electron barrier": {"bar": "missed, with an error in a change of substrate of 0.63 eV, against a bar of 0.40 and 1.31 for predicting no change", "least_change_taken_as_resolved": "0.65 eV"}, "hole barrier": {"bar": "missed, with an error in a change of substrate of 0.80 eV, against a bar of 0.40 and 1.71 for predicting no change", "least_change_taken_as_resolved": "0.8 eV"}}, "failed": {"a barrier's change between two metals on one substrate": "an error of 0.44 eV, against a bar of 0.40 and 0.38 for predicting no change", "work of separation": "an error in a change of 1.04 J/m², against a bar of 0.45 and 0.54 for predicting no change"}}, "known_limit": "Against measurements of liquid metals on crystals with a gap, this method's works of separation did worse than predicting no change. They are those of ideal, clean faces, and can be many times the measured ones, above all on diamond, SiC and nitrides.", "warnings": ["Nothing tests how far the two crystals would react in time, or whether this interface could be grown. Other faces, endings or oxygen contents can give very different values."], "substrate": {"formula": "CaHCl", "space_group": "P4/nmm", "lattice_lengths_A": [3.808, 3.808, 6.808], "face": "(001)", "cells_in_the_ending": 1, "outer_planes_before_relaxing": "Cl, Ca at 1.1 Å, H₂ at 2.4 Å", "on_the_relaxed_bare_face": "each element's outermost atom lies at a depth of 0.0 Å for Cl, 1.1 Å for Ca and 2.5 Å for H", "hse06_gap_eV": 4.92, "r2scan_rvv10_gap_without_spin_orbit_coupling_eV": 4.17, "spin_orbit_coupling_included": false, "bare_ionisation_energy_eV": 7.13, "bare_electron_affinity_eV": 2.21}, "film": {"formula": "Bi2Ir2O7", "space_group": "Fd-3m", "lattice_lengths_A": [10.308, 10.308, 10.308], "face": "(100)", "cells_in_the_ending": 1, "outer_planes_before_relaxing": "BiIr, O at 0.8 Å, O₅ at 1.3 Å, O at 1.7 Å (the cut goes through a plane of Bi₂Ir₂, and leaves it partly filled, with BiIr)", "on_the_relaxed_bare_face": "each element's outermost atom lies at a depth of 0.0 Å for Bi, 0.3 Å for O and 0.5 Å for Ir", "note": "The lattice lengths are the unstrained crystal's, and the bare levels the strained film's.", "bare_work_function_eV": 4.7}, "fit": "1 cell of Bi₂Ir₂O₇(100) on 4 of CaHCl(001), with [01-1] along [100], in 58.0 Å² and 127 atoms; the film is strained by +4.5% and +4.5% in the plane and −4.0% along its normal", "values": {"electron_barrier_eV": 2.71, "hole_barrier_eV": 2.22, "work_of_separation_J_per_m2": 0.26, "shortest_distance_across_A": 3.25, "interface_dipole_eV": -0.21}, "standard_errors": {}, "definitions": {"electron_barrier_eV": "The substrate's conduction edge less the Fermi level.", "hole_barrier_eV": "The Fermi level less the substrate's valence edge.", "work_of_separation_J_per_m2": "The energy to part the interface into two relaxed slabs, with the film still strained.", "shortest_distance_across_A": "The shortest distance between an atom of the substrate and one of the film.", "interface_dipole_eV": "How far joining raises the film's levels against the substrate's, from where a common vacuum level puts them."}, "search": ["the learned potential PET-MAD, with D3's dispersion, relaxed 32 placings, and has a work of separation of 0.36 J/m² for this one", "CaHCl ends, before relaxing and in one cell of its face, in Cl, Ca at 1.1 Å, H₂ at 2.4 Å", "Bi₂Ir₂O₇ ends, before relaxing and in one cell of its face, in BiIr, O at 0.8 Å, O₅ at 1.3 Å, O at 1.7 Å (the cut goes through a plane of Bi₂Ir₂, and leaves it partly filled, with BiIr)"], "other_endings": [], "bonding": "shortest distance across 3.25 Å (O–Cl, the film's atom first); contacts within 1.17 times their covalent radii and 0.7 Å of both atoms' shortest: Bi–Ca 1.7 per nm² at 3.63 Å", "structure": {"cell_A": [[7.615, 0.0, 0.0], [0.0, 7.615, 0.0], [0.0, 0.0, 46.08]], "symbols": "Cl Ca H H Ca Cl Cl Ca H H Ca Cl Cl Ca H H Ca Cl Cl Ca H H Ca Cl Cl Ca H H Ca Cl Cl Ca H H Ca Cl Cl Ca H H Ca Cl Cl Ca H H Ca Cl Cl Ca H H Ca Cl Cl Ca H H Ca Cl Cl Ca H H Ca Cl Cl Ca H H Ca Cl Bi Ir O O O O O O O Bi Bi Ir Ir O O O O O O O Bi Bi Ir Ir O O O O O O O Bi Bi Ir Ir O O O O O O O Bi Bi Ir Ir O O O O O O O Bi Ir", "substrate_atoms": 72, "positions_from_the_learned_potential_A": [[1.91, 0.01, 6.78], [0.0, 1.91, 7.93], [7.61, 0.0, 9.24], [1.9, 1.91, 9.24], [1.9, 0.0, 10.55], [0.0, 1.9, 11.61], [1.9, 0.0, 13.66], [0.0, 1.9, 14.72], [0.0, 0.0, 16.04], [1.9, 1.9, 16.04], [1.9, 0.0, 17.36], [0.0, 1.9, 18.42], [1.9, 0.0, 20.46], [7.58, 1.88, 21.57], [7.6, 7.6, 22.88], [1.9, 1.87, 22.78], [1.91, 7.59, 24.14], [0.06, 1.94, 25.13], [1.91, 3.81, 6.78], [0.0, 5.71, 7.93], [7.61, 3.81, 9.24], [1.9, 5.71, 9.24], [1.9, 3.81, 10.55], [0.0, 5.71, 11.61], [1.9, 3.81, 13.66], [0.0, 5.71, 14.72], [0.0, 3.81, 16.04], [1.9, 5.71, 16.04], [1.9, 3.81, 17.36], [0.0, 5.71, 18.42], [1.9, 3.81, 20.46], [7.59, 5.73, 21.56], [7.58, 3.81, 22.8], [1.91, 5.74, 22.77], [1.91, 3.81, 23.95], [0.09, 5.65, 25.18], [5.71, 0.01, 6.78], [3.81, 1.91, 7.93], [3.81, 0.0, 9.24], [5.71, 1.91, 9.24], [5.71, 0.0, 10.55], [3.81, 1.9, 11.61], [5.71, 0.0, 13.66], [3.81, 1.9, 14.72], [3.81, 0.0, 16.04], [5.71, 1.9, 16.04], [5.71, 0.0, 17.36], [3.81, 1.9, 18.42], [5.71, 0.0, 20.46], [3.84, 1.88, 21.57], [3.82, 7.6, 22.88], [5.71, 1.9, 22.9], [5.71, 7.6, 24.47], [3.74, 1.95, 25.13], [5.71, 3.81, 6.78], [3.81, 5.71, 7.93], [3.81, 3.81, 9.24], [5.71, 5.71, 9.24], [5.71, 3.81, 10.55], [3.81, 5.71, 11.61], [5.71, 3.81, 13.66], [3.81, 5.71, 14.72], [3.81, 3.81, 16.04], [5.71, 5.71, 16.04], [5.71, 3.81, 17.36], [3.81, 5.71, 18.42], [5.71, 3.81, 20.46], [3.84, 5.73, 21.55], [3.85, 3.82, 22.8], [5.71, 5.72, 22.91], [5.71, 3.82, 24.23], [3.73, 5.65, 25.22], [7.16, 5.85, 39.3], [3.97, 2.08, 38.98], [2.16, 2.2, 38.7], [1.51, 5.84, 38.55], [4.52, 0.43, 38.42], [7.27, 3.84, 38.27], [7.3, 0.25, 38.29], [4.42, 3.74, 38.34], [5.83, 5.87, 37.62], [1.62, 0.03, 37.13], [1.67, 3.98, 37.24], [5.73, 4.0, 36.95], [5.75, 0.15, 36.98], [5.66, 2.07, 36.24], [1.8, 2.03, 35.88], [7.3, 7.43, 35.77], [4.22, 4.32, 35.7], [4.22, 7.48, 35.71], [7.28, 4.3, 35.74], [1.86, 5.92, 35.32], [3.8, 1.97, 34.63], [0.08, 2.12, 34.47], [7.6, 5.87, 34.51], [3.77, 5.88, 34.53], [5.65, 5.87, 33.75], [5.7, 2.05, 33.29], [0.28, 4.31, 33.3], [3.38, 7.45, 33.3], [3.41, 4.33, 33.29], [0.28, 7.42, 33.26], [1.87, 2.05, 32.83], [5.58, 4.09, 32.18], [5.71, 0.24, 31.92], [1.86, 0.18, 32.03], [1.86, 3.99, 32.08], [1.92, 5.87, 31.26], [5.6, 5.79, 30.74], [3.41, 3.68, 30.84], [0.26, 0.61, 30.84], [0.31, 3.64, 30.84], [3.44, 0.6, 30.82], [5.67, 2.08, 30.33], [7.57, 5.59, 29.44], [3.61, 5.7, 29.52], [3.76, 2.15, 29.6], [7.58, 2.13, 29.6], [1.86, 2.19, 28.93], [1.8, 5.61, 28.13], [4.16, 1.03, 28.06], [7.46, 3.69, 28.31], [7.19, 1.03, 28.05], [3.85, 3.74, 28.35], [5.88, 5.9, 27.76], [1.88, 3.65, 27.36], [5.67, 0.07, 27.72]], "relaxed_positions_A": [[1.91, 0.01, 6.78], [0.0, 1.91, 7.93], [7.61, 0.0, 9.24], [1.9, 1.91, 9.24], [1.9, 0.0, 10.55], [0.0, 1.9, 11.61], [1.9, 0.0, 13.66], [0.0, 1.9, 14.72], [0.0, 0.0, 16.04], [1.9, 1.9, 16.04], [1.9, 0.0, 17.36], [0.0, 1.9, 18.42], [1.9, 0.0, 20.46], [7.6, 1.89, 21.53], [7.6, 7.6, 22.85], [1.9, 1.88, 22.81], [1.9, 7.6, 24.14], [0.02, 1.91, 25.25], [1.91, 3.81, 6.78], [0.0, 5.71, 7.93], [7.61, 3.81, 9.24], [1.9, 5.71, 9.24], [1.9, 3.81, 10.55], [0.0, 5.71, 11.61], [1.9, 3.81, 13.66], [0.0, 5.71, 14.72], [0.0, 3.81, 16.04], [1.9, 5.71, 16.04], [1.9, 3.81, 17.36], [0.0, 5.71, 18.42], [1.9, 3.81, 20.46], [7.61, 5.72, 21.53], [7.6, 3.8, 22.81], [1.92, 5.72, 22.81], [1.9, 3.8, 24.03], [0.06, 5.66, 25.26], [5.71, 0.01, 6.78], [3.81, 1.91, 7.93], [3.81, 0.0, 9.24], [5.71, 1.91, 9.24], [5.71, 0.0, 10.55], [3.81, 1.9, 11.61], [5.71, 0.0, 13.66], [3.81, 1.9, 14.72], [3.81, 0.0, 16.04], [5.71, 1.9, 16.04], [5.71, 0.0, 17.36], [3.81, 1.9, 18.42], [5.71, 0.0, 20.46], [3.82, 1.89, 21.53], [3.82, 7.6, 22.86], [5.71, 1.89, 22.86], [5.71, 7.61, 24.23], [3.77, 1.93, 25.26], [5.71, 3.81, 6.78], [3.81, 5.71, 7.93], [3.81, 3.81, 9.24], [5.71, 5.71, 9.24], [5.71, 3.81, 10.55], [3.81, 5.71, 11.61], [5.71, 3.81, 13.66], [3.81, 5.71, 14.72], [3.81, 3.81, 16.04], [5.71, 5.71, 16.04], [5.71, 3.81, 17.36], [3.81, 5.71, 18.42], [5.71, 3.81, 20.46], [3.82, 5.72, 21.51], [3.83, 3.81, 22.82], [5.71, 5.72, 22.87], [5.71, 3.81, 24.17], [3.78, 5.69, 25.33], [7.11, 5.97, 39.66], [3.92, 2.2, 39.35], [2.12, 2.31, 39.06], [1.46, 5.95, 38.91], [4.47, 0.55, 38.78], [7.23, 3.95, 38.63], [7.25, 0.37, 38.65], [4.37, 3.86, 38.7], [5.78, 5.99, 37.98], [1.57, 0.15, 37.5], [1.62, 4.1, 37.6], [5.68, 4.11, 37.31], [5.7, 0.27, 37.34], [5.62, 2.19, 36.6], [1.75, 2.15, 36.25], [7.26, 7.55, 36.13], [4.18, 4.44, 36.06], [4.17, 7.6, 36.07], [7.23, 4.42, 36.1], [1.82, 6.04, 35.68], [3.75, 2.09, 34.99], [0.03, 2.24, 34.83], [7.55, 5.99, 34.88], [3.73, 6.0, 34.89], [5.61, 5.99, 34.11], [5.65, 2.17, 33.65], [0.24, 4.43, 33.66], [3.33, 7.57, 33.66], [3.37, 4.44, 33.65], [0.23, 7.54, 33.63], [1.82, 2.17, 33.19], [5.55, 4.22, 32.52], [5.62, 0.38, 32.25], [1.81, 0.3, 32.41], [1.82, 4.11, 32.46], [1.88, 5.99, 31.64], [5.53, 5.89, 31.1], [3.36, 3.82, 31.23], [0.2, 0.75, 31.22], [0.26, 3.76, 31.25], [3.39, 0.72, 31.21], [5.6, 2.25, 30.7], [7.53, 5.71, 29.75], [3.51, 5.8, 29.89], [3.67, 2.32, 29.99], [7.54, 2.28, 30.0], [1.8, 2.31, 29.31], [1.75, 5.69, 28.49], [4.08, 1.1, 28.53], [7.41, 3.8, 28.7], [7.19, 1.15, 28.46], [3.77, 3.88, 28.72], [6.1, 6.16, 28.06], [1.81, 3.73, 27.66], [5.62, 0.28, 28.13]], "largest_force_eV_per_A": 0.099}, "run_times": ["structure search with the learned potential PET-MAD and D3 (127 atoms): 341 s on 16 vCPUs (AMD EPYC).", "r²SCAN+rVV10 potentials and edges of a bulk crystal in our DFT code (6 atoms): 4 s on 16 vCPUs (AMD EPYC).", "HSE06 band edges of a bulk crystal in our DFT code (6 atoms): 6 s on 16 vCPUs (AMD EPYC).", "r²SCAN+rVV10 relaxation of a slab in our DFT code, 3 runs (55 to 127 atoms): 18 to 422 s each on 16 vCPUs (AMD EPYC, Intel Xeon).", "r²SCAN+rVV10 single point of a slab in our DFT code, 3 runs (55 to 127 atoms): 40 to 531 s each on 16 vCPUs (AMD EPYC, Intel Xeon)."]}